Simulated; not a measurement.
{"series": "Core-level shifts of the host's atoms around a guest on a site of W next to a vacancy of Se in bulk 2H-WSe₂", "what_changes": "the guest and the charge, and with them at times the shape or the kind of site", "about": "These values are gathered from the members' own records, and the series may have further members that aren't given here. A pair of members is compared in the methods that have both. The methods disagree on it if two put it in opposite orders, each by more than any stated margin, and it's otherwise too close to tell if one is within that margin. Signs are counted likewise. A percentage is null where the mean size is within the margin. Agreement between methods doesn't show that they're right.", "quantities": [{"quantity": "the Se 3d shift of any Se that is bonded to H, or else of the defect's own Se, or else of the one whose bonds it changes most, or if our count of bonds finds none, of the one within 5.5 Å that has the largest initial-state shift, against its own site in the perfect crystal (or, if it's on none, the mean of the sites), in eV", "methods_and_checks": ["Each is a ΔSCF shift in VASP, with a whole core hole, on r²SCAN's structure in a cell of 120 sites, and is positive for a higher binding energy. A small v is a vacancy. This method missed its lab check: r²SCAN's shifts of hosts' atoms were a mean 56% off those measured for the same bonds at surfaces, at interfaces and in films, mostly too large at charged defects and too small at neutral ones, and its shifts of guests were 89% off. That of Si–H in silicon had the wrong sign, and no metal's line was checked."], "members": [{"member": "Mo_W–v_Se(0)", "note": "The Se is on or near a site of its own, 2.5 Å from the nearest part of the defect, and has 1 Mo at 2.49 Å and 2 W at 2.49 Å.", "r²SCAN": -0.12, "HSE06": -0.12, "PBEsol": -0.12}, {"member": "Nb_W–v_Se(-1)", "note": "The Se is on or near a site of its own, 2.5 Å from the nearest part of the defect, and has 2 W at 2.50 Å and 1 Nb at 2.54 Å.", "r²SCAN": -0.73, "HSE06": -0.73, "PBEsol": -0.69}, {"member": "Re_W–v_Se(+1)", "note": "The Se is on or near a site of its own, 2.5 Å from the nearest part of the defect, and has 1 Re at 2.50 Å and 2 W at 2.52 to 2.53 Å.", "r²SCAN": 0.61, "HSE06": 0.64, "PBEsol": 0.59}, {"member": "Re_W–v_Se(-1)", "note": "The Se is on or near a site of its own, 2.5 Å from the nearest part of the defect, and has 1 Re at 2.47 Å and 2 W at 2.49 Å.", "r²SCAN": -0.44, "HSE06": -0.46, "PBEsol": -0.42}, {"member": "Ta_W–v_Se(-1)", "note": "The Se is on or near a site of its own, 2.5 Å from the nearest part of the defect, and has 2 W at 2.50 Å and 1 Ta at 2.54 Å.", "r²SCAN": -0.7, "HSE06": -0.72, "PBEsol": -0.67}], "agreement": {"margin": 0.1, "all methods": {"on_each_member's_sign": {"agree": 5, "disagree": 0}, "on_each_pair's_order": {"agree": 9, "disagree": 0, "too_close_to_tell": 1}}, "HSE06 against r²SCAN": {"on_each_member's_sign": {"agree": 5, "disagree": 0}, "on_each_pair's_order": {"agree": 9, "disagree": 0, "too_close_to_tell": 1}, "mean_difference": -0.002, "mean_absolute_difference_as_percent_of_the_mean_size": 2.7, "mean_absolute_difference_in_changes_between_members_as_percent_of_their_mean_size": 3.7}, "PBEsol against r²SCAN": {"on_each_member's_sign": {"agree": 5, "disagree": 0}, "on_each_pair's_order": {"agree": 9, "disagree": 0, "too_close_to_tell": 1}, "mean_difference": 0.014, "mean_absolute_difference_as_percent_of_the_mean_size": 4.2, "mean_absolute_difference_in_changes_between_members_as_percent_of_their_mean_size": 4.6}}}, {"quantity": "the W 4f shift of the defect's own W, or else of the one whose bonds it changes most, or if our count of bonds finds none, of the one within 5.5 Å that has the largest initial-state shift, against its own site in the perfect crystal (or, if it's on none, the mean of the sites), in eV", "methods_and_checks": ["Each is a ΔSCF shift in VASP, with a whole core hole, on r²SCAN's structure in a cell of 120 sites, and is positive for a higher binding energy. A small v is a vacancy. This method missed its lab check: r²SCAN's shifts of hosts' atoms were a mean 56% off those measured for the same bonds at surfaces, at interfaces and in films, mostly too large at charged defects and too small at neutral ones, and its shifts of guests were 89% off. That of Si–H in silicon had the wrong sign, and no metal's line was checked."], "members": [{"member": "Mo_W–v_Se(0)", "note": "The W is on or near a site of its own, 2.5 Å from the nearest part of the defect, and has 5 Se at 2.49 to 2.53 Å and 1 Mo at 3.09 Å.", "r²SCAN": -0.01, "HSE06": 0.02, "PBEsol": -0.02}, {"member": "Nb_W–v_Se(-1)", "note": "The W is on or near a site of its own, 2.5 Å from the nearest part of the defect, and has 5 Se at 2.50 to 2.54 Å and 1 Nb at 3.11 Å.", "r²SCAN": -0.53, "HSE06": -0.53, "PBEsol": -0.5}, {"member": "Re_W–v_Se(+1)", "note": "The W is on or near a site of its own, 2.5 Å from the nearest part of the defect, and has 5 Se at 2.49 to 2.53 Å and 1 Re at 3.07 Å. With the hole the lowest empty level lies only 0.17 eV in r²SCAN and 0.15 eV in PBEsol above the highest filled one, at this k-point. So some charge may have fallen towards that hole, or another final state may lie close by, and this shift is less sure.", "r²SCAN": 0.5, "HSE06": 0.56, "PBEsol": 0.45}, {"member": "Re_W–v_Se(-1)", "note": "The W is on or near a site of its own, 2.4 Å from the nearest part of the defect, and has 5 Se at 2.49 to 2.59 Å and 1 W at 2.87 Å.", "r²SCAN": -0.72, "HSE06": -0.74, "PBEsol": -0.69}, {"member": "Ta_W–v_Se(-1)", "note": "The W is on or near a site of its own, 2.5 Å from the nearest part of the defect, and has 5 Se at 2.50 to 2.54 Å and 1 Ta at 3.09 Å.", "r²SCAN": -0.52, "HSE06": -0.53, "PBEsol": -0.5}], "agreement": {"margin": 0.1, "all methods": {"on_each_member's_sign": {"agree": 4, "disagree": 0, "too_close_to_tell": 1}, "on_each_pair's_order": {"agree": 9, "disagree": 0, "too_close_to_tell": 1}}, "HSE06 against r²SCAN": {"on_each_member's_sign": {"agree": 4, "disagree": 0, "too_close_to_tell": 1}, "on_each_pair's_order": {"agree": 9, "disagree": 0, "too_close_to_tell": 1}, "mean_difference": 0.012, "mean_absolute_difference_as_percent_of_the_mean_size": 5.3, "mean_absolute_difference_in_changes_between_members_as_percent_of_their_mean_size": 6.8}, "PBEsol against r²SCAN": {"on_each_member's_sign": {"agree": 4, "disagree": 0, "too_close_to_tell": 1}, "on_each_pair's_order": {"agree": 9, "disagree": 0, "too_close_to_tell": 1}, "mean_difference": 0.004, "mean_absolute_difference_as_percent_of_the_mean_size": 6.1, "mean_absolute_difference_in_changes_between_members_as_percent_of_their_mean_size": 6.8}}}]}